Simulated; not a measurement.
{"subject": "Segregation of N to the Σ7 (321)[-111] symmetric tilt boundary of Cu (fcc)", "series": ["Guests at the Σ7 (321)[-111] symmetric tilt boundary of Cu (fcc), in which the guest changes", "N at the grain boundaries of Cu (fcc), in which the boundary changes", "N at the Σ7 (321)[-111] symmetric tilt boundary of fcc metals, in which the host changes"], "method": "Plane-wave PAW r²SCAN, at a cutoff of 510 eV, with no spin–orbit coupling, zero-point energy or entropy. The periodic cell has 200 sites and one guest for every 0.96 nm² of the boundary, 9.1 Å from its images. Its size is fixed, and its second boundary, whose atoms are held, is 12.2 Å away. The learned potential PET-MAD proposed forms at the boundary from 78 starts. r²SCAN relaxed 7 of those forms, mostly the likeliest to be lowest. The perfect crystal, in a cell of 108 sites, was searched likewise. The starts had the guest both on sites and in holes, and an atom that it replaces goes to the perfect crystal. A guest beside a vacancy wasn't tried, and a large one may lie lower there. Relaxations ran to 0.015 eV/Å, looser than the program's default, on 4 k-points with a Gaussian smearing of 0.25 eV. Each energy is a single point on 26 k-points, at a smearing of 0.15 eV, with a search for lower electronic states, extrapolated to no smearing. In those the program solves a few k-points and interpolates to the rest, which isn't its default, and the search's trials take a coarser mesh. The other cells' meshes are about as dense. The other methods are such single points on r²SCAN's lowest structures, scaled to their own volume of Cu: PBEsol (480 eV, lengths × 0.9964) and RPBE (480 eV, lengths × 1.0269). Neighbours are an element's atoms up to 1.25 times as far as its nearest. A segregation energy is a form's energy less that of the guest's lowest form in the perfect crystal, so a negative one means that the boundary binds it. Whether the guest would dissolve or precipitate isn't tested.", "known_errors": "In our tests on 14 cases in metals, twice the area moved the lowest segregation energy by 0.04 eV on average (6% of the mean size, and at most 0.20 eV), and the change in the work of separation by 0.05 eV on average (5% of the mean size, and at most 0.39 eV). Harder searches on other potentials found a form over 0.05 eV lower, in the bulk or at the boundary, in none of 40 random cases, and on the faces in 1 of 40.", "lab_check": "This sort missed its lab check, of segregation energies in metals. Differences between guests' enthalpies in one metal were off by 0.43 eV, or 139% of their measured size. The median of three of our higher-energy boundaries stood for a polycrystal. Ours is the lowest site's energy at 0 K, while a measurement is made hot, and averages over many sites.", "clean_boundary": {"method": "r²SCAN", "crystal": "fcc", "sigma": 7, "disorientation_deg": 38.21, "energy_J_m2": 0.951, "excess_volume_A": 0.25, "work_of_separation_J_m2": 2.79, "roomiest_hole_radius_A": 1.97, "roomiest_hole_radius_in_the_bulk_A": 1.79, "repeat_in_coincidence_cells": 1, "found_by": "A search of 1,609 trials on interatomic potentials, ranked by the learned PET-MAD, varied the grains' slide, the boundary's number of atoms and its repeat, at the crystal's composition. r²SCAN relaxed the lowest candidates, and this is the lowest of those that ended soundly, or the simplest that ties with it."}, "in_the_perfect_crystal": [{"form": "interstitial", "r²SCAN": {"nearest_site_of_the_clean_cell_A": 1.79, "guest_to_neighbours_A": {"Cu": [1.91, 1.91, 1.91, 1.91, 1.91, 1.91]}, "guest_Voronoi_volume_A3": 7.0, "largest_move_of_the_host_A": 0.13, "guest_Bader_charge_e": -1.26}}, {"form": "off its site, with one Cu site left empty 1.6 Å away", "r²SCAN": {"site_without_the_guest": {"neighbours": "12 Cu at a mean 2.53 Å", "Voronoi_volume_A3": 11.4}, "guest_off_that_site_A": 1.63, "guest_to_neighbours_A": {"Cu": [1.88, 1.89, 1.89, 1.89, 1.98]}, "guest_Voronoi_volume_A3": 9.6, "largest_move_of_the_host_A": 0.1, "guest_Bader_charge_e": -1.16, "above_the_lowest_eV": 0.8}}], "at_the_boundary": [{"form": "interstitial, 0.5 Å from the plane", "such_places_per_nm2": 4.18, "r²SCAN": {"nearest_site_of_the_clean_cell_A": 1.68, "guest_to_neighbours_A": {"Cu": [1.91, 1.91, 1.92, 1.93, 1.97, 2.0]}, "guest_Voronoi_volume_A3": 7.6, "largest_move_of_the_host_A": 0.23, "guest_Bader_charge_e": -1.24, "segregation_energy_eV": -0.58}}, {"form": "interstitial, 0.7 Å from the plane", "such_places_per_nm2": 4.18, "r²SCAN": {"nearest_site_of_the_clean_cell_A": 1.84, "guest_to_neighbours_A": {"Cu": [1.97, 1.97, 1.98, 2.02, 2.1, 2.11]}, "guest_Voronoi_volume_A3": 8.1, "largest_move_of_the_host_A": 0.13, "guest_Bader_charge_e": -1.2, "segregation_energy_eV": -0.53}}, {"form": "interstitial, 1.0 Å from the plane", "such_places_per_nm2": 4.18, "r²SCAN": {"nearest_site_of_the_clean_cell_A": 1.73, "guest_to_neighbours_A": {"Cu": [1.92, 1.93, 1.95, 1.96, 2.01]}, "guest_Voronoi_volume_A3": 8.5, "largest_move_of_the_host_A": 0.19, "guest_Bader_charge_e": -1.17, "segregation_energy_eV": -0.51}}, {"form": "interstitial, 0.4 Å from the plane", "such_places_per_nm2": 4.18, "r²SCAN": {"nearest_site_of_the_clean_cell_A": 1.91, "guest_to_neighbours_A": {"Cu": [2.01, 2.02, 2.02, 2.03, 2.04, 2.06, 2.37]}, "guest_Voronoi_volume_A3": 7.9, "largest_move_of_the_host_A": 0.11, "guest_Bader_charge_e": -1.2, "segregation_energy_eV": -0.47}}, {"form": "interstitial, 1.8 Å from the plane", "such_places_per_nm2": 4.18, "r²SCAN": {"nearest_site_of_the_clean_cell_A": 1.73, "guest_to_neighbours_A": {"Cu": [1.93, 1.94, 1.94, 1.97, 1.99, 2.03]}, "guest_Voronoi_volume_A3": 7.7, "largest_move_of_the_host_A": 0.3, "guest_Bader_charge_e": -1.23, "segregation_energy_eV": -0.45}}, {"form": "interstitial, 2.0 Å from the plane", "such_places_per_nm2": 4.18, "r²SCAN": {"nearest_site_of_the_clean_cell_A": 1.26, "guest_to_neighbours_A": {"Cu": [1.93, 1.95, 1.96, 1.96, 1.97]}, "guest_Voronoi_volume_A3": 8.6, "largest_move_of_the_host_A": 0.7, "guest_Bader_charge_e": -1.16, "segregation_energy_eV": -0.42}}], "lowest_form": {"segregation_energy_eV": {"r²SCAN": -0.58, "PBEsol": -0.54, "RPBE": -0.46}, "agreement": "The methods agree on the sign. In r²SCAN, PBEsol and RPBE the boundary binds the guest. They span 0.12 eV, or 21% of the largest."}, "cohesion": {"method": "The cell is parted at the weakest cut that was found for the clean boundary (others may be as weak) by 13 Å of vacuum, with a dipole correction, and relaxed. The change in the work of separation is the guest's energy on the faces less that in its lowest form at the boundary (Rice and Wang's measure), so a positive one strengthens it and a negative one embrittles it. This is ideal brittle parting, with no plasticity, and it matters only as far as the guest gathers there. r²SCAN relaxed 4 of the potential's forms on the faces.", "lab_check": "This sort passed its lab check, of the sign of a guest's effect on cohesion in metals. Most of those measurements are loose, and the size of the change is unchecked.", "with_the_guest_in_its_lowest_form_on_or_just_under_either_face": {"form": "in place of Cu, 0.9 Å beneath the outermost plane of a face, though open to the vacuum", "r²SCAN": {"site_without_the_guest": {"neighbours": "6 Cu at a mean 2.45 Å"}, "guest_off_that_site_A": 1.26, "guest_to_neighbours_A": {"Cu": [1.86, 1.88, 1.92, 1.95, 2.18]}, "largest_move_of_the_host_A": 0.17, "guest_Bader_charge_e": -1.17, "change_in_work_function_eV": 0.05, "segregation_energy_eV": -1.08}, "change_in_work_of_separation_eV_per_guest": {"r²SCAN": -0.5, "PBEsol": -0.57, "RPBE": -0.47}, "at_this_coverage": {"r²SCAN": {"J_m2": -0.08, "percent_of_the_clean_work": -3.0}}, "agreement": "The methods agree on the sign. In r²SCAN, PBEsol and RPBE it lowers the work of separation of the boundary. They span 0.10 eV, or 18% of the largest."}, "with_the_guest_left_where_that_cut_finds_it": {"form": "added, in the outermost plane of a face", "r²SCAN": {"guest_to_neighbours_A": {"Cu": [1.84, 1.85, 1.89, 1.96]}, "largest_move_of_the_host_A": 0.17, "guest_Bader_charge_e": -1.1, "change_in_work_function_eV": 0.11, "segregation_energy_eV": -0.94}, "change_in_work_of_separation_eV_per_guest": {"r²SCAN": -0.37, "PBEsol": -0.45, "RPBE": -0.42}, "at_this_coverage": {"r²SCAN": {"J_m2": -0.06, "percent_of_the_clean_work": -2.2}}, "agreement": "The methods agree on the sign. In r²SCAN, PBEsol and RPBE it lowers the work of this parting, which isn't the easiest. They span 0.08 eV, or 18% of the largest."}}, "structure": {"about": "The lowest form at the boundary, relaxed in r²SCAN, in Å, from the guest outwards. The boundary is normal to z.", "cell": [[8.258, -3.862, 0.0], [8.258, 7.724, 0.0], [0.0, 0.0, 24.392]], "atoms": "N 0.00 0.00 0.00; Cu 0.79 -0.51 1.66; Cu -0.94 -1.61 -0.43; Cu -1.01 1.04 -1.25; Cu 1.38 1.34 0.10; Cu -1.25 0.96 1.19; Cu 1.12 -0.46 -1.59; Cu -3.12 -0.17 -0.02; Cu 0.76 2.22 2.18; Cu 1.13 2.17 -2.12; Cu -0.96 -0.67 -3.04; Cu 3.26 -0.15 -0.04; Cu 0.87 -2.95 1.16; Cu 1.10 -2.94 -1.21; Cu -1.32 -0.63 3.06; Cu 2.84 0.81 2.36; Cu -2.89 2.44 -0.30; Cu 1.10 3.74 -0.05; Cu -0.95 3.45 -1.61; Cu -1.31 3.36 1.56; Cu 2.83 -1.69 2.17; Cu -3.06 0.75 -2.49; Cu -3.07 -2.63 0.07; Cu 0.77 0.47 3.95; Cu 3.16 0.76 -2.44; Cu -3.01 -1.72 -2.12; Cu -1.29 -3.04 2.37; Cu 3.19 -2.58 0.07; Cu -0.96 1.83 -3.55; Cu -0.97 -3.12 -2.51; Cu 1.12 0.45 -3.95; Cu 0.74 -2.05 3.53; Cu -1.04 -4.04 -0.02; Cu -1.33 1.83 3.52; Cu 3.18 -1.71 -2.12; Cu -3.38 0.80 2.37; Cu 1.11 -2.04 -3.53; Cu 3.40 2.53 -0.26; Cu -3.35 -1.67 2.16; Cu 2.82 3.22 3.01; Cu 5.04 0.98 1.17; Cu 0.76 4.68 2.34; Cu 2.82 -0.87 4.44; Cu -5.09 -0.45 -1.60; Cu 1.09 4.63 -2.48; Cu 0.75 2.99 4.46; Cu 3.19 3.20 -3.01; Cu 1.12 2.95 -4.46; Cu -3.02 -0.91 -4.46; Cu 0.77 -4.51 3.01; Cu 5.26 1.00 -1.19; Cu -3.00 -4.29 -1.64; Cu -0.94 0.17 -5.41; Cu -0.95 -2.31 -4.93; Cu 3.18 -0.91 -4.45; Cu -1.32 -2.29 4.90; Cu -1.31 0.20 5.41; Cu 1.12 -4.54 -3.03; Cu -5.42 -0.51 1.55; Cu -3.38 -0.88 4.46; Cu 4.89 -0.64 2.99; Cu 2.81 1.58 4.89; Cu -0.94 4.31 -3.98; Cu -1.30 4.32 3.92; Cu -3.02 1.56 -4.92; Cu -5.12 -2.87 -1.21; Cu 0.75 -1.18 5.88; Cu 3.18 1.56 -4.91; Cu -3.01 -3.42 -3.99; Cu 5.25 -0.67 -2.99; Cu 1.12 -1.20 -5.90; Cu -3.40 1.58 4.89; Cu -5.32 -2.92 1.16; Cu 4.91 3.38 1.62; Cu -3.36 -3.40 3.94; Cu 4.88 1.82 3.53; Cu -5.08 0.44 -3.98; Cu 0.75 1.31 6.33; Cu -5.08 -2.04 -3.54; Cu -0.95 2.66 -5.91; Cu 1.12 1.28 -6.34; Cu 5.24 1.81 -3.53; Cu 0.76 -3.68 5.40; Cu -1.32 2.68 5.87; Cu -0.95 -4.78 -4.46; Cu -1.31 -4.74 4.45; Cu 1.12 -3.70 -5.41; Cu -5.43 0.45 3.93; Cu -5.46 -2.04 3.51; Cu -7.03 -1.42 -0.27; Cu 4.88 0.18 5.39; Cu 2.82 4.05 5.40; Cu 0.74 5.44 4.88; Cu 2.81 -2.56 6.31; Cu 2.81 -0.06 6.81; Cu 3.18 4.02 -5.41; Cu -3.01 -0.09 -6.83; Cu 7.36 1.27 0.08; Cu -3.01 -2.58 -6.36; Cu 3.18 -0.09 -6.82; Cu 5.25 0.16 -5.40; Cu -0.93 -1.48 -7.34; Cu 3.18 -2.58 -6.35; Cu -1.32 -1.46 7.31; Cu -3.39 -0.06 6.82; Cu -3.38 -2.56 6.33; Cu 6.97 2.20 2.17; Cu 0.74 3.80 6.82; Cu 1.11 3.77 -6.83; Cu -5.07 -1.21 -5.91; Cu -0.94 0.97 -7.77; Cu 7.33 2.15 -2.12; Cu -1.32 1.01 7.77; Cu -0.95 -3.96 -6.83; Cu -1.32 -3.93 6.82; Cu 4.88 2.68 5.88; Cu -5.45 -1.19 5.88; Cu 2.81 2.41 7.31; Cu -2.99 2.38 -7.34; Cu 0.74 -0.34 8.26; Cu 0.74 -2.85 7.77; Cu 5.25 2.65 -5.91; Cu 3.20 2.38 -7.33; Cu 1.12 -2.89 -7.76; Cu 1.11 -0.36 -8.30; Cu -3.38 2.41 7.31; Cu 0.74 2.15 8.69; Cu -7.14 -2.31 -4.93; Cu 1.15 2.13 -8.71; Cu -0.95 3.50 -8.30; Cu -1.33 3.52 8.25; Cu 4.87 1.01 7.76; Cu 2.81 -1.72 8.68; Cu -2.98 -1.73 -8.71; Cu 5.25 0.97 -7.76; Cu 3.21 -1.73 -8.70; Cu 6.94 1.30 6.32; Cu -3.39 -1.72 8.69; Cu 2.80 0.77 9.21; Cu -5.07 -2.90 -7.77; Cu -3.00 0.73 -9.22; Cu -5.08 -0.36 -8.30; Cu 7.31 1.28 -6.35; Cu -0.94 -3.13 -9.21; Cu 3.19 0.73 -9.21; Cu -3.02 -4.23 -8.30; Cu -1.34 -3.09 9.21; Cu -3.40 0.78 9.21; Cu -1.31 -0.65 9.75; Cu -3.39 -4.20 8.26; Cu -5.46 -0.34 8.25; Cu -5.45 -2.85 7.77; Cu -0.93 -0.72 -9.87; Cu -0.94 1.75 -10.04; Cu 1.13 -2.11 -10.04; Cu 0.72 -2.05 10.09; Cu -7.12 -1.48 -7.34; Cu 0.73 4.64 9.21; Cu -1.35 1.82 10.09; Cu 1.13 4.60 -9.22; Cu -7.51 -1.46 7.30; Cu 2.82 3.21 9.75; Cu 0.73 0.55 10.63; Cu 1.13 0.61 -10.66; Cu 0.75 -4.52 9.75; Cu 3.19 3.14 -9.87; Cu 4.88 -0.65 9.75; Cu 1.13 -4.59 -9.87; Cu 5.26 -0.72 -9.87; Cu 6.94 2.14 8.68; Cu 4.85 1.82 10.09; Cu 2.80 -0.87 11.00; Cu 0.73 2.99 11.00; Cu -5.07 -2.11 -10.04; Cu 5.26 1.75 -10.04; Cu 0.99 3.01 -11.05; Cu 3.06 -0.85 -11.05; Cu -3.14 -0.85 -11.05; Cu -3.00 -3.25 -10.66; Cu -3.40 -0.87 11.00; Cu -1.33 4.41 10.63; Cu 7.34 2.13 -8.71; Cu -0.94 4.47 -10.66; Cu -3.40 -3.31 10.63; Cu -5.47 -2.04 10.09; Cu -5.07 0.61 -10.66; Cu -5.46 0.55 10.63; Cu -1.33 -4.73 11.00; Cu -1.07 -4.71 -11.05; Cu -1.45 -2.33 11.87; Cu 0.69 -1.18 -12.11; Cu -1.29 0.24 12.16; Cu 2.68 1.53 11.87; Cu -3.51 1.53 11.87; Cu -1.37 2.68 -12.11; Cu 0.77 -3.62 12.16; Cu 0.62 5.39 11.87; Cu 4.90 0.24 12.16; Cu 2.84 4.10 12.16; Cu 4.82 2.68 -12.11; Cu -5.50 -1.18 -12.11"}, "run_times": ["relaxations with the learned potential PET-MAD, which propose the guest's sites, 4 runs (108 to 200 atoms): 190 to 680 s each on 16 vCPUs (AMD EPYC, Intel Xeon).", "r²SCAN relaxation, 3 runs (108 to 109 atoms): 95 to 154 s each on 8 vCPUs (AMD EPYC).", "r²SCAN single point, with a search for lower electronic states, in the DFT code, 3 runs (108 to 200 atoms): 36 to 118 s each on one H200.", "r²SCAN single point, with a search for lower electronic states, in the DFT code, 2 runs (108 to 109 atoms): 411 to 414 s each on 16 vCPUs (AMD EPYC).", "PBEsol stresses of the perfect crystal, for its lattice, in the DFT code (1 atoms): 4 s on 16 vCPUs (AMD EPYC).", "PBEsol single point, with a search for lower electronic states, in the DFT code, 2 runs (108 to 109 atoms): 22 to 26 s each on one H200.", "RPBE stresses of the perfect crystal, for its lattice, in the DFT code (1 atoms): 5 s on 16 vCPUs (AMD EPYC).", "RPBE single point, with a search for lower electronic states, in the DFT code (109 atoms): 30 s on one H200.", "RPBE single point, with a search for lower electronic states, in the DFT code, 5 runs (108 to 201 atoms): 30 to 61 s each on one H100.", "r²SCAN relaxation, 11 runs (200 to 201 atoms): 158 to 626 s each on 16 vCPUs (AMD EPYC, Intel Xeon).", "r²SCAN single point, with a search for lower electronic states, in the DFT code, 8 runs (200 to 201 atoms): 72 to 135 s each on one H100.", "PBEsol single point, with a search for lower electronic states, in the DFT code (201 atoms): 593 s on 32 vCPUs (AMD EPYC).", "PBEsol single point, with a search for lower electronic states, in the DFT code, 4 runs (200 to 201 atoms): 44 to 62 s each on one H100.", "RPBE single point, with a search for lower electronic states, in the DFT code (201 atoms): 661 s on 32 vCPUs (AMD EPYC).", "r²SCAN relaxation (200 atoms): 21 s on one H200.", "r²SCAN relaxation, 3 runs (199 to 201 atoms): 17 to 32 s each on one H100.", "r²SCAN relaxation, 3 runs (200 to 201 atoms): 237 to 622 s each on 32 vCPUs (AMD EPYC, Intel Xeon)."]}